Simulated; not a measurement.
{"film": "amorphous In–W oxide (In:W = 5:1)", "defect": "an oxygen vacancy", "series": "Oxygen vacancies in amorphous In–W oxide (In:W = 5:1), from site to site", "method": "Plane-wave PAW DFT in our DFT code, at the one k-point (¼, ¼, ¼) and at the film's own fixed lattice. r²SCAN found the structures, with the middle of a smooth cutoff at 330 eV in the searches and then at 540 eV. HSE06, DD-PBE0 and HISS are single points at those structures, at 510 eV. DD-PBE0 has 1/ε∞ = 0.258 of exact exchange, by the film's calculated ε∞, and HISS is a double range-separated hybrid. An even number of electrons was relaxed without spin, and then tested for a lower magnetic state in r²SCAN, but in the hybrids' single points only at saddles with a narrow gap, and where W has about a fifth or more of r²SCAN's highest filled level. \"HSE06, relaxed\" is no single point, but has each structure converged again in HSE06. At each charge DFT relaxed starting structures about the site, and for a full shell that stayed there a learned potential proposed more. The lowest form at the site was taken, which needn't be the lowest in the cell. Where hops were searched, it then settled, step by step, into any lower minimum that it reaches with its electrons kept, either over less than 0.2 eV or, if that minimum is no hop away, by a way no higher than its lowest hop. Values are for the settled form unless they say otherwise. No search was made for single electrons on one or two W ions, which r²SCAN may not hold. A vacancy lies at that O site of the perfect film which is left over when all O are matched to those by the least movement, so it can move while trapped electrons stay on some of the same metals. An ionised one often settles at another site, and its main level then includes that move. Annealing, which wasn't done, would let an ionised one find lower sites and the glass close up further about it, and so raise its levels. Where no other start held two electrons, some moved metals or an O by 1 to 3 Å to make room for them, and how fast such a form arises is unknown. A hop moves an O or H by over 1.5 Å to another site, or changes what an H is bonded to. It keeps any trapped electrons at every minimum and saddle on its way, and in r²SCAN has a barrier back of at least 0.15 eV. Its barrier is r²SCAN's highest saddle over the start, with no zero-point energy or correction for images. Where it has several, those within 0.1 eV of that one were tested too, and some lower ones, as where its prefactor is large. Its rate adds the waiting time over any of them that lengthens the wait by a quarter or more in some method. An untested one may still be the slowest. A rate is along that one way, and counts no time in any minimum but the start. A hop's end may fall further. A single hop may be undone, so these aren't the activation energies of diffusion. Climbing-image nudged elastic bands (NEBs) ran towards the likeliest neighbouring minima. A saddle was sought at each hump, and any that converged was relaxed down both sides, until saddles, or NEBs with no hump, joined the two ends, or a few rounds had run. The lowest hops found are given, with each sort of end in turn. Rates are from harmonic transition-state theory with quantum modes and no thermal expansion, times Skodje and Truhlar's tunnelling factor for a parabolic barrier. A prefactor is one saddle's rate divided by exp(−barrier/kT), so it includes the zero-point energy, which the barrier leaves out. Every method's rate has r²SCAN's prefactor, in which any other mode within 15 cm⁻¹ of zero counts as 15. The modes are the whole cell's, at the lower cutoff. Structures and charges are r²SCAN's. A metal counts as bonded to O and to H within 2.65 and 2.45 Å for In and 2.55 and 2.25 Å for W. A bond to O is broken or made if it passes that by 0.15 Å on both sides. Coordinates are in Å from the O, the vacant site, the H or the middle of two H.", "film's_making": "The film is modelled by 6 cubic and periodic cells of 165 atoms, with no surface and no hydrogen of their own. They're fully oxidised (In at +3, W at +6), so no cation dopes them, and they have no carriers. A learned potential cooled each from a melt, at 30 K/ps from 1,900 to 700 K, at no pressure. Its cations began mixed at random, and cells so small can't show whether they would separate. r²SCAN relaxed the cells to zero pressure, though a cube keeps a shear stress, mostly of 1 to 2 GPa, and aged them: it put a vacancy (neutral, and +2) or a proton at each O, or a hydride beside each metal atom, relaxed, undid that and relaxed again, and kept forms that were over 0.04 eV lower with no O–O or metal–metal bond. A wider search can still find lower ones. A sputtered or ALD film isn't made so, and its structure may differ.", "known_errors": "A random sample of defects was repeated, across some tens of amorphous oxides of In or Sn with various other cations. At the same structures, 55 r²SCAN barriers differed in VASP by 0.04 eV (root mean square; 5% of their mean). Against the RPA at the same structures, 227 barriers differed by 14% of their mean in r²SCAN, 8% in HSE06, 7% in DD-PBE0 and 18% in HISS (root mean squares). On average r²SCAN's were 7% lower, and HISS's 7% higher. The following tests are of the same methods in amorphous In–Ga–Zn oxides, and not in this film. At 34 sites r²SCAN's search was repeated with twice the effort and another seed. Of their 50 lowest barriers, 37 stayed within 0.05 eV. The rest moved by a median of 24%, and three several-fold, mostly as the defect began in another form. At the full cutoff and with opposite finite differences, 12 hops' r²SCAN prefactors moved by 0.08 of a decade (root mean square; 20%), but the harmonic approximation itself wasn't tested. Converged again in cells eight times as large, in r²SCAN at the lower cutoff, 61 barriers moved by 0.10 eV (root mean square; 12% of their mean), and most where the defect rearranges the film widely. Nine more had saddles whose filled level lay over r²SCAN's conduction edge or within 0.3 eV of it, and at least four of those ionised. Even with their electrons kept at the defect, the nine fell by 25% on average (17% in HSE06 at those structures), and two by over 75%. ", "lab_check": "Nothing that this method gives for defects in this film has been checked against measurements. Against six measured amorphous oxides with Sn or Mg, HSE06's gaps were on average 31% too narrow, and HISS's and DD-PBE0's 12 and 15% off (root mean squares). What follows is of the same method in oxides of In, Ga and Zn alone. We found no measured barrier or rate that is known to be this defect's, so these values are unchecked. Models of films' anneals and transistors' drift that were built on like calculations have missed their tests against measurements.", "cell": {"atoms": "In50 W10 O105", "side_Å": 13.11, "film's_density_g/cm³": 6.73}, "site": "cell 1, site 89 (In3), an O that was chosen at random, apart from its cell's others, but its defect then led to a lower form of the cell, in which it needn't be a typical one", "charges": [{"charge": "+2", "start": {"vacant_O_site_in_the_perfect_film,_which_isn't_the_chosen_one": {"its_metals_(and_how_many_O_each_has)": "In at 2.13 Å (5 O), In at 2.13 Å (5 O), In at 2.14 Å (6 O), In at 2.28 Å (7 O)", "Bader_charge_e": -1.28, "electron's_potential_energy_over_the_mean_at_O_eV": 0.51}}, "search": "12 relaxations at neighbouring places, 27 NEBs and 24 saddles", "hops": [{"hop": "the vacancy moves", "saddles_on_the_way": 3, "at_the_highest": "a rearrangement on the way", "film's_change": {"furthest_move": "O by 2.11 Å", "move_over_0.5_Å": "8 O and 1 In", "bonds_broken": "1 In–O and 1 W–O", "bonds_made": "4 In–O and 1 W–O"}, "saddle": {"its_unstable_mode_moves_most": "O", "moving_O's_metals": "W at 1.95 Å (5 O), In at 2.20 Å (5 O)", "atoms_within_3.5_Å_of_the_moving_O_xyz": "O 0.00 0.00 0.00; W 0.82 -1.70 0.49; In 0.25 0.79 -2.04; W -2.16 0.98 0.95; O -2.60 -0.33 -0.19; O -0.83 -1.98 1.51; O 2.46 -0.97 0.62; O 0.56 -2.52 -1.07; O -1.44 2.64 0.60; O -1.71 0.45 2.57; O -1.76 0.35 -2.70; O 2.32 0.64 -2.33; In -2.54 -2.34 0.36", "imaginary_wavenumber_cm⁻¹": 57}, "end": {"metals_about_the_emptied_site": "In2W"}, "end_over_the_start_eV": {"r²SCAN": 0.67, "HSE06": 0.86, "DD-PBE0": 0.86, "HISS": 0.99, "HSE06, relaxed": 0.86}, "barrier_eV": {"r²SCAN": 1.11, "HSE06": 1.12, "DD-PBE0": 1.12, "HISS": 1.16, "HSE06, relaxed": 1.15}, "barrier's_range_across_methods": {"eV": 0.05, "percent_of_their_mean": 5}, "zero-point_change_eV": 0.04, "rates": {"100 °C": {"prefactor_THz": 0.05, "log10_of_the_rate_per_second": {"r²SCAN": -4.3, "HSE06": -4.5, "DD-PBE0": -4.4, "HISS": -5.0, "HSE06, relaxed": -4.8}, "range_in_decades": 0.7}, "250 °C": {"prefactor_THz": 0.057, "log10_of_the_rate_per_second": {"r²SCAN": 0.1, "HSE06": -0.1, "DD-PBE0": 0.0, "HISS": -0.4, "HSE06, relaxed": -0.3}, "range_in_decades": 0.5}, "400 °C": {"prefactor_THz": 0.061, "log10_of_the_rate_per_second": {"r²SCAN": 2.5, "HSE06": 2.4, "DD-PBE0": 2.4, "HISS": 2.1, "HSE06, relaxed": 2.2}, "range_in_decades": 0.4}}}, {"hop": "the vacancy moves", "saddles_on_the_way": 2, "film's_change": {"furthest_move": "O by 2.37 Å", "move_over_0.5_Å": "7 O, 1 In and 1 W", "bonds_broken": "7 In–O", "bonds_made": "8 In–O"}, "saddle": {"its_unstable_mode_moves_most": "O", "moving_O's_metals": "In at 2.06 Å (6 O), In at 2.06 Å (6 O), In at 2.27 Å (6 O), In at 2.63 Å (6 O)", "atoms_within_3.5_Å_of_the_moving_O_xyz": "O 0.00 0.00 0.00; In 0.95 -0.79 1.65; In -1.09 1.63 -0.64; In 1.23 -0.88 -1.70; O 1.04 -2.33 -0.06; O -0.09 0.80 -2.43; In -1.10 -2.38 -0.25; O -1.04 -1.90 1.89; O -0.19 2.74 1.05; O -0.74 -1.80 -2.29; O 2.61 1.07 1.63; O 0.26 0.33 3.23; In 2.96 1.68 -0.31; O 3.19 -0.03 -1.42; O -3.08 0.88 -1.41", "imaginary_wavenumber_cm⁻¹": 81}, "end": {"metals_about_the_emptied_site": "In4"}, "end_over_the_start_eV": {"r²SCAN": 0.46, "HSE06": 0.38, "DD-PBE0": 0.38, "HISS": 0.38, "HSE06, relaxed": 0.4}, "barrier_eV": {"r²SCAN": 1.39, "HSE06": 1.23, "DD-PBE0": 1.22, "HISS": 1.15, "HSE06, relaxed": 1.26}, "barrier's_range_across_methods": {"eV": 0.23, "percent_of_their_mean": 19}, "zero-point_change_eV": 0.08, "rates": {"100 °C": {"prefactor_THz": 0.22, "log10_of_the_rate_per_second": {"r²SCAN": -7.4, "HSE06": -5.2, "DD-PBE0": -5.1, "HISS": -4.2, "HSE06, relaxed": -5.6}, "range_in_decades": 3.1}, "250 °C": {"prefactor_THz": 0.35, "log10_of_the_rate_per_second": {"r²SCAN": -1.8, "HSE06": -0.3, "DD-PBE0": -0.2, "HISS": 0.4, "HSE06, relaxed": -0.6}, "range_in_decades": 2.2}, "400 °C": {"prefactor_THz": 0.42, "log10_of_the_rate_per_second": {"r²SCAN": 1.2, "HSE06": 2.4, "DD-PBE0": 2.5, "HISS": 3.0, "HSE06, relaxed": 2.2}, "range_in_decades": 1.7}}}, {"hop": "the vacancy moves", "saddles_on_the_way": 3, "film's_change": {"furthest_move": "In by 2.24 Å", "move_over_0.5_Å": "2 In, 14 O and 1 W", "bonds_broken": "8 In–O and 2 W–O", "bonds_made": "9 In–O"}, "saddle": {"its_unstable_mode_moves_most": "O", "moving_O's_metals": "In at 1.96 Å (5 O), In at 2.00 Å (6 O)", "atoms_within_3.5_Å_of_the_moving_O_xyz": "O 0.00 0.00 0.00; In 0.84 1.65 0.65; In -0.75 -0.90 -1.61; O 0.35 0.60 2.50; O -0.34 -2.66 -0.41; In -1.77 0.22 2.14; O 1.44 -0.29 -2.38; O -2.51 1.35 0.54; O -1.13 0.89 -2.74; In -2.32 1.89 -1.44; O 2.22 -2.45 -0.48; W 2.75 -1.16 -1.54; O -2.25 -1.77 1.78; O 0.81 3.03 -1.24; O -2.80 -1.38 -1.42", "imaginary_wavenumber_cm⁻¹": 128}, "end": {"metals_about_the_emptied_site": "In2W"}, "end_over_the_start_eV": {"r²SCAN": 1.36, "HSE06": 1.4, "DD-PBE0": 1.4, "HISS": 1.61, "HSE06, relaxed": 1.4}, "barrier_eV": {"r²SCAN": 1.8, "HSE06": 1.74, "DD-PBE0": 1.73, "HISS": 1.83, "HSE06, relaxed": 1.73}, "barrier's_range_across_methods": {"eV": 0.1, "percent_of_their_mean": 6}, "zero-point_change_eV": 0.06, "rates": {"100 °C": {"prefactor_THz": 1.2, "log10_of_the_rate_per_second": {"r²SCAN": -12.2, "HSE06": -11.4, "DD-PBE0": -11.3, "HISS": -12.7, "HSE06, relaxed": -11.3}, "range_in_decades": 1.4}, "250 °C": {"prefactor_THz": 2.0, "log10_of_the_rate_per_second": {"r²SCAN": -5.0, "HSE06": -4.5, "DD-PBE0": -4.4, "HISS": -5.4, "HSE06, relaxed": -4.4}, "range_in_decades": 1.0}, "400 °C": {"prefactor_THz": 2.4, "log10_of_the_rate_per_second": {"r²SCAN": -1.1, "HSE06": -0.6, "DD-PBE0": -0.6, "HISS": -1.3, "HSE06, relaxed": -0.6}, "range_in_decades": 0.8}}}]}, {"charge": "0", "start": {"vacant_O_site_in_the_perfect_film": {"its_metals_(and_how_many_O_each_has)": "In at 2.05 Å (5 O), In at 2.07 Å (5 O), In at 2.12 Å (6 O)", "Bader_charge_e": -1.28, "electron's_potential_energy_over_the_mean_at_O_eV": -0.1}, "trapped_electrons": {"in_a_bond_or_lone_pair_whose_level_is_mixed_with_r²SCAN's_highest_valence_state,_or_lies_under_it": "In with 3 O (and gains 0.74 e), In with 4 O (and gains 0.43 e)", "closest_of_those_metals": "In–In at 2.92 Å, against 3.80 in the perfect film"}}, "search": "15 relaxations at neighbouring places, 13 NEBs and 17 saddles", "ionising": "It can give electrons to the conduction band. In r²SCAN the lowest such way found has its top 0.74 eV over the start. That is only an upper bound, and has no rate, since the band lies well over its true edge at this k-point. That way is lower than any hop that was found at this charge, so in r²SCAN it would probably ionise first.", "hops": [{"hop": "the vacancy moves", "saddles_on_the_way": 1, "film's_change": {"furthest_move": "O by 2.04 Å", "move_over_0.5_Å": "4 O", "bonds_broken": "2 In–O", "bonds_made": "3 In–O and 1 W–O"}, "saddle": {"its_unstable_mode_moves_most": "O", "moving_O's_metals": "In at 2.01 Å (4 O), In at 2.09 Å (6 O), In at 2.56 Å (4 O)", "atoms_within_3.5_Å_of_the_moving_O_xyz": "O 0.00 0.00 0.00; In -1.87 0.72 0.07; In 1.98 -0.61 -0.25; In -0.73 -0.54 -2.39; In 0.09 -0.35 2.66; O 1.62 -1.47 1.71; O -1.92 -0.12 2.09; O 0.37 2.71 -1.05; O 1.68 -0.51 -2.38; O 2.68 1.32 0.07; O -0.71 -2.99 0.70; In 1.57 2.94 0.64; O 1.78 -2.83 -0.84", "imaginary_wavenumber_cm⁻¹": 200}, "end": {"trapped_electrons": {"of_the_highest_filled_level": "In with 4 O has 19% (and gains 0.60 e), In with 4 O has 18% (and gains 0.49 e)", "closest_of_those_metals": "In–In at 2.95 Å, against 3.65 in the perfect film"}, "metals_about_the_emptied_site": "In4"}, "end_over_the_start_eV": {"r²SCAN": 0.53, "HSE06": 0.72, "DD-PBE0": 0.74, "HISS": 0.99}, "barrier_eV": {"r²SCAN": 0.97, "HSE06": 1.05, "DD-PBE0": 1.07, "HISS": 1.21, "HSE06, relaxed": 1.06}, "barrier's_range_across_methods": {"eV": 0.24, "percent_of_their_mean": 22}, "zero-point_change_eV": -0.04, "rates": {"100 °C": {"prefactor_THz": 45.0, "log10_of_the_rate_per_second": {"r²SCAN": 0.5, "HSE06": -0.5, "DD-PBE0": -0.7, "HISS": -2.7, "HSE06, relaxed": -0.7}, "range_in_decades": 3.2}, "250 °C": {"prefactor_THz": 41.0, "log10_of_the_rate_per_second": {"r²SCAN": 4.2, "HSE06": 3.5, "DD-PBE0": 3.3, "HISS": 1.9, "HSE06, relaxed": 3.4}, "range_in_decades": 2.3}, "400 °C": {"prefactor_THz": 39.0, "log10_of_the_rate_per_second": {"r²SCAN": 6.3, "HSE06": 5.7, "DD-PBE0": 5.6, "HISS": 4.5, "HSE06, relaxed": 5.7}, "range_in_decades": 1.8}}, "notes": ["At the end, relaxing in HSE06 led to another structure, with a move of 0.5 Å, so that has no value."]}], "notes": ["The search went on past any minimum in which its electrons stayed on the same two metals, or in the same lone pair of a Sn, Sb or Ge, and counted that as its own site."]}], "note_on_the_runs": "A run of rough relaxations has up to four, with the time of all and the steps of the longest.", "run_times": ["rough r²SCAN relaxations of a search, in our DFT code, 7 runs (164 atoms): 465 to 1,233 s each on 4 vCPUs (AMD EPYC, Intel Xeon).", "rough r²SCAN bands, with their saddles and descents, in our DFT code, 40 runs (164 atoms): 288 to 5,896 s each on 4 vCPUs (AMD EPYC, Intel Xeon).", "r²SCAN saddle search and single point, in our DFT code, 5 runs (164 atoms): 642 to 1,523 s each on 8 vCPUs (Intel Xeon).", "single points in HSE06, DD-PBE0, HISS, with the search for lower states, in our DFT code, 8 runs (164 atoms): 46 to 73 s each on one H100.", "HSE06 saddle search and single point, in our DFT code, 4 runs (164 atoms): 32 to 40 s each on one H100.", "r²SCAN relaxation and single point, in our DFT code, 4 runs (164 atoms): 307 to 946 s each on 8 vCPUs (AMD EPYC, Intel Xeon).", "HSE06 relaxation and single point, in our DFT code, 4 runs (164 atoms): 25 to 42 s each on one H100.", "the whole cell's rough r²SCAN force constants, by finite differences, in our DFT code, 6 runs (164 atoms): 171 to 233 s each on one H100."]}